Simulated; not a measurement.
{"formula": "ScH2Cl", "space_group": "R-3m", "property": "effective masses", "method": {"name": "r²SCAN+rVV10 without spin–orbit coupling or phonons, as the bare bands' conductivity masses, averaged over each edge's carriers at 300 K", "program": "The DFT code and BoltzTraP2 26.3.1"}, "notes": ["A carrier's mass is the harmonic mean over directions.", "The distance to the next band is the least at one k-point, among the states within 0.1 eV of the edge.", "Coordinates of k are in the reciprocal axes of the conventional cell."], "caution": "Some of these results are doubtful; see the notes after them.", "structure": {"cell": {"a": 3.41, "c": 28.402}, "sites": [["Sc", "6c", 0, 0, 0.1141], ["H", "6c", 0, 0, 0.1859], ["H", "6c", 0, 0, 0.4551], ["Cl", "6c", 0, 0, 0.2793]], "relaxed_in": "r²SCAN+rVV10", "starting_structure": "a guess, made by putting other elements into another crystal's structure, and relaxing or resizing it with learned potentials"}, "values": {"electron_mass_mₑ": 1.2, "electron_masses_by_direction_mₑ": {"in the ab plane": 0.99, "along c": 1.8}, "electron_density_of_states_mass_mₑ": 3.7, "effective_density_of_conduction_states_at_300_K_per_cm3": 1.8e+20, "conduction_bottom_at": "near k = (0.1, 0.1, 0)", "distance_to_the_next_conduction_band_eV": 0.16, "hole_mass_mₑ": 0.075, "hole_masses_by_direction_mₑ": {"in the ab plane": 0.05, "along c": 26}, "hole_density_of_states_mass_mₑ": 0.31, "effective_density_of_valence_states_at_300_K_per_cm3": 4.4e+18, "valence_top_at": "Γ", "distance_to_the_next_valence_band_eV": 2.56}, "ground_state": {"method": "r²SCAN+rVV10", "program": "dft", "energy_above_hull_meV_per_atom": 0, "magnetic_order": "none"}, "notes_on_the_results": {"notes": ["The gap of these bands, 0.29 eV, is well under HSE06's with spin–orbit coupling, 0.75, so a light band's mass is probably too light.", "The remaining notes are on the crystal's structure and ground state.", "In r²SCAN+rVV10, a gap as narrow as this crystal's is often half the real one, or less."], "on_the_method": {"known_error": "These bands' gap is far from HSE06's, which our tests don't cover, and a light band's mass can then be off by a factor of two or more."}}, "run_times": {"this_property": ["r²SCAN+rVV10 single point with band energies (8 atoms, 338 k-points, bands at 72 k-points): 7 s on 4 vCPUs (Intel Xeon).", "r²SCAN+rVV10 single point with band energies, 4 runs (8 atoms, 338 k-points): from 4 s (bands at 262 k-points) to 9 s (bands at 320 k-points) on 16 vCPUs, summing to 23 s.", "BoltzTraP2, band interpolation and Boltzmann transport (8 atoms, 5 bands, 560 irreducible k-points): 8 s on 4 vCPUs (Intel Xeon).", "Together these used 7.1 vCPU-minutes."]}}